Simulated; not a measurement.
{"formula": "Li4FeH6", "space_group": "R-3c", "property": "Bader charges", "method": {"name": "r²SCAN, with Bader's analysis of the density", "program": "our DFT code", "known_error": "In our tests on over 100 crystals, our DFT code's and VASP's mean charges of an element differed by 0.01 e in the median, and by about 0.3 e at most, in perchlorates, where our DFT code's match a calculation with all the electrons."}, "notes": ["A Bader charge is not an oxidation state: in a salt it's usually smaller, and in an alloy it also counts how the atoms share the space.", "Our own script averages the atoms' charges, and gives any maximum of the density on a bond between two like atoms of a non-metal or metalloid to those atoms.", "The remaining notes are on the crystal's structure and ground state.", "The gap in r²SCAN is typically 20 to 30% too narrow, by our tests."], "values": {"mean_charges_e": {"Li": 0.88, "Fe": 0.25, "H": -0.63}, "mean_basin_volumes_Å3": {"Li": 3.5, "Fe": 11.8, "H": 9.8}}, "structure": {"cell": {"a": 7.836, "c": 9.512}, "sites": [["Li", "6a", 0, 0, 0.25], ["Li", "18e", 0.3857, 0, 0.25], ["Fe", "6b", 0, 0, 0], ["H", "36f", 0.0371, 0.1822, 0.4027]], "relaxed_in": "r²SCAN", "starting_structure": "a guess, made by putting other elements into another crystal's structure, and relaxing or resizing it with learned potentials"}, "ground_state": {"method": "r²SCAN", "program": "our DFT code", "energy_above_hull_meV_per_atom": 0, "magnetic_order": "none"}, "run_times": {"this_property": ["Our DFT code, r²SCAN single point with Bader charges (22 atoms, 256 k-points): 31 s on 4 vCPUs (Intel Xeon)."]}}